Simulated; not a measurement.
{"formula": "Ta3CrAl2C", "space_group": "Fd-3m", "property": "magnetic ground state among collinear orders", "method": {"name": "r²SCAN", "program": "dft", "known_error": "On metals of V to Ni other than oxides and halides in our tests, it told rightly whether a magnet has a net moment or is an antiferromagnet in 82 of 96, made strong magnets' net moments 14% too large on average, and gave moments to 13 of 22 that have no magnetic order. Its competing phases and elements may have used any of our builds. Put on one zero, their energies agreed within 0.13 meV per atom in nine of ten, but about one magnetic run in fifty ended in another state."}, "notes": ["The moments are spins alone, and a site's is that within a sphere whose radius is about 0.4 of its atom's shortest bond.", "The values with spin–orbit coupling rest on a further run, with no atom moved and the spins started along c. All the others leave it out.", "Moments that are too large can reverse the polarisation's sign, as they do in iron.", "In our tests r²SCAN made most magnetic metals' net moments too large, a few by over half. A weak moment can be several times too large, and even a large one may not be real."], "caution": "Some of these results are doubtful; see the notes after them.", "structure": {"origin_choice": 2, "cell": {"a": 11.682}, "sites": [["Ta", "48f", 0.4323, 0.125, 0.125], ["Cr", "16c", 0, 0, 0], ["Al", "32e", 0.2096, 0.2096, 0.2096], ["C", "16d", 0.5, 0.5, 0.5]], "relaxed_in": "r²SCAN", "starting_structure": "a guess, made by putting other elements into another crystal's structure, and relaxing or resizing it with learned potentials"}, "values": {"magnetic_order": "ferromagnetic", "kind_of_order_is_decided_in_this_method": true, "net_moment_μB_per_formula_unit": 1.86, "magnetisation_T": 0.22, "site_moments_μB": {"Ta": -0.09, "Cr": 2.31, "C": -0.04}, "spin_polarisation_at_fermi_level_percent": -10, "with_spin_orbit": {"sizes_of_spin_moments_μB": {"Cr": 2.33}, "net_spin_moment_μB_per_formula_unit": 1.92}, "without_it_on_the_same_k_points": {"sizes_of_spin_moments_μB": {"Cr": 2.33}, "net_spin_moment_μB_per_formula_unit": 1.91}, "list_of_orders": [{"order": "parallel spins", "energy_meV_per_magnetic_atom": 0}, {"order": "spins opposed in 1/4 of the Cr–Cr pairs at 4.13 Å and half at 7.15 Å", "energy_meV_per_magnetic_atom": 52}, {"order": "spins opposed in 1/3 of the Cr–Cr pairs at 4.13 Å and 2/3 at 7.15 Å", "energy_meV_per_magnetic_atom": 88}, {"order": "spins opposed in 2/3 of the Cr–Cr pairs at 4.13 Å and 1/3 at 7.15 Å", "energy_meV_per_magnetic_atom": 170}]}, "ground_state": {"method": "r²SCAN", "program": "dft", "energy_above_hull_meV_per_atom": 0}, "notes_on_the_results": {"notes": ["By their coarse meshes of k-points, the list's energies can be several meV off.", "The polarisation is averaged over about 0.1 eV, and is negative since it favours the minority spin.", "This is the lowest state found from six collinear starts. The list's distances and energies, per Cr, are from rougher runs with fewer k-points, on the structure relaxed from parallel spins. With the two compared states relaxed and with the full k-points, the best other state lies 44 meV per Cr higher. The list leaves out further states, from +203 up."]}}